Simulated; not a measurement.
{"property": "nucleation of a metal on a surface: a small cluster, flat against heaped", "metal": "Re", "atoms": 4, "substrate": "bare AlN(10-10)", "series": ["Re clusters on bare AlN(10-10), by the number of atoms", "Clusters of 4 atoms on bare AlN(10-10), by the metal", "Clusters of 4 Re atoms, by the substrate"], "slab": "The slab was cut from the bulk crystal, with 4 bilayers and a bare, relaxed back. The lowest 2 are held. Its cell has 96 atoms.", "method": "Plane-wave PAW DFT, with a dipole correction, a 2×2 k-mesh and 0.03 eV of Gaussian smearing, from which the energies are extrapolated to none. r²SCAN+rVV10 (cutoff 510 eV) chose the structures. PBEsol (510 eV) and rev-vdW-DF2 (510 eV) relaxed those again wherever they give a value, with no wider search. All are on r²SCAN+rVV10's lattice. HSE06+D3(BJ) (510 eV) gives single points on r²SCAN+rVV10's structures. In the DFT code each final energy had a search for lower electronic states with collinear spins, which doesn't try every magnetic order. There is no spin–orbit, zero-point or thermal term, and no vibrations were calculated. The free atom is in each method's lowest state, which needn't be the real atom's.", "search": "The learned potentials PET-MAD-S v1.6.0 and PET-OMat-S v1.0.0 (with D3) and a third one relaxed 450 random, grown and altered starts, and any that split or came within 4.3 Å of its periodic image was dropped. r²SCAN+rVV10 at 450 eV on a 1×1 k-mesh shifted off Γ began to relax 20 of their low structures, and went on with 8, of which 3 had the full settings. A potential also chose some of the relaxations' steps, but every structure here ends on DFT's own forces (at most 0.06 eV/Å, or 0.08 in the other relaxed methods). In PBEsol and rev-vdW-DF2 the lone adatom is a lower one, at another site or spin than the one that is printed, from a separate search for its diffusion in the same cell. The clusters had no such search, so that is left out of the agreement on the binding's sign.", "definitions": "A cluster is heaped if an atom sits on top of others, or stands over 1.2 Å above one and clearly further from the slab, so an upright one counts. Any other is called flat, and can be tilted, puckered or even three-dimensional. Either may be a saddle. One under which a bond of the slab has parted counts apart, as reacted. Reactions, alloying and defects weren't searched for. But for their difference, the energies are of the lower of flat and heaped, and a positive binding is a gain.", "known_errors": "This method missed our own marks against measurements. In r²SCAN+rVV10, dimers' binding on metals had a median error of 47% (0.09 eV; always guessing the measured median gives 34%), too strong in 6 of 14, with the right sign in 10 of 11 changes over 0.1 eV. Lone atoms' binding, nearly all on metals, had a median error of 26% (0.53 eV; always guessing the measured median gives 15%), too strong in 21 of 26, with the right sign in 48 of 62 changes over 0.1 eV. Whether the flat cluster of six is the lower gave the observed wetting in 50 of 59 pairs, and wrongly said 'wets' in 9 and 'does not wet' in 0, while guessing that metals alone are wetted gets 50. No nitride, silica or passivated face was among these. A search of twice the effort from another seed, on 25 random pairs of this sort, ended over 0.1 eV lower for 8 of 129 structures and as much higher for 1 (by at most 1.2 eV, or 11% of that one's binding against free atoms). It found 6 forms that the first hadn't, and missed 3. With a denser mesh (and a metal one layer thicker) or a wider sheet, the binding per atom of 12 clusters of four against free atoms moved by at most 0.09 eV (2%). Heaped less flat moved by at most 0.11 eV (10% of its mean size), but for one case whose new search missed the lowest heap, by 2.0 eV.", "doubts": ["Some of these results are doubtful; see the notes after them."], "energies_eV": {"heaped less flat, for the whole cluster (positive if flat is lower)": {"r²SCAN+rVV10": 0.97, "PBEsol": 0.65, "rev-vdW-DF2": 0.71, "HSE06+D3(BJ)": 0.87}, "binding per atom, against lone adatoms": {"r²SCAN+rVV10": 2.32, "PBEsol": 2.43, "rev-vdW-DF2": 2.42, "HSE06+D3(BJ)": 2.03}, "binding of the last atom, against a lone adatom": {"r²SCAN+rVV10": 3.28, "PBEsol": 3.53, "rev-vdW-DF2": 3.51}, "energy per atom over the bulk metal": {"r²SCAN+rVV10": 2.91, "PBEsol": 2.96, "rev-vdW-DF2": 2.77}, "binding per atom, against free atoms": {"r²SCAN+rVV10": 5.05, "PBEsol": 5.83, "rev-vdW-DF2": 5.32, "HSE06+D3(BJ)": 4.62}, "binding against two clusters, of 2 and 2 atoms": {"r²SCAN+rVV10": 2.6, "PBEsol": 2.72, "rev-vdW-DF2": 2.56, "HSE06+D3(BJ)": 1.89}}, "agreement_on_the_sign": {"heaped less flat, for the whole cluster (positive if flat is lower)": "all 4 methods agree", "binding per atom, against lone adatoms": "all 2 methods agree"}, "structures_in_r²SCAN+rVV10": {"surface_cell_ang": [[10.56, 0.0], [-4.69, 8.77]], "flat": {"shape": "planar", "raised_atoms": 0, "distances_between_neighbours_ang": [2.35, 2.36, 2.37, 2.37, 2.48], "each_atom's_nearest_in_the_slab_ang": ["N 1.92", "Al 2.83, Al 2.83", "Al 2.81, Al 2.81", "N 1.92"], "heights_over_the_clean_slab's_highest_atom_but_H_ang": [1.77, 2.31, 2.45, 1.77], "largest_move_of_a_slab_atom_but_H_ang": 0.35, "bader_charge_e": -0.62, "atoms'_Hirshfeld_moments_muB": [1.0, -0.3, -0.3, 1.0], "moment_of_the_cell_muB": 2.0, "highest_filled_and_lowest_empty_level_on_the_mesh_from_the_vacuum_eV": [-4.37, -3.81], "binding_within_the_cluster_lifted_off_and_frozen_eV": 10.97, "binding_of_that_frozen_cluster_to_the_slab_eV": 9.21, "distance_to_its_periodic_image_ang": 6.1, "atoms_from_its_middle_ang": ["Re -1.09 -0.60 -0.31", "Re -0.91 1.70 0.24", "Re 0.90 -1.67 0.37", "Re 1.10 0.57 -0.31"], "nearest_slab_atoms_ang": ["N 1.53 0.45 -2.17", "N -1.23 -1.02 -2.17", "Al 2.34 -1.31 -2.01", "Al -0.21 -2.67 -2.01", "Al -2.61 1.82 -2.02", "Al -0.06 3.18 -2.02", "Al -0.16 0.29 -3.05", "Al -2.95 -1.22 -2.92", "Al 2.66 1.78 -2.92", "N -1.02 1.92 -3.05"]}, "heaped": {"shape": "three-dimensional", "raised_atoms": 1, "distances_between_neighbours_ang": [2.21, 2.26, 2.36, 2.41, 2.79, 2.84], "each_atom's_nearest_in_the_slab_ang": ["N 2.14", "N 2.07", "Al 2.66, Al 2.73, N 2.90", "Al 3.89"], "heights_over_the_clean_slab's_highest_atom_but_H_ang": [1.77, 1.72, 2.19, 3.75], "largest_move_of_a_slab_atom_but_H_ang": 0.26, "bader_charge_e": -0.35, "atoms'_Hirshfeld_moments_muB": [0.2, 0.3, -0.1, -0.3], "moment_of_the_cell_muB": 0.0, "highest_filled_and_lowest_empty_level_on_the_mesh_from_the_vacuum_eV": [-3.76, -3.13], "binding_within_the_cluster_lifted_off_and_frozen_eV": 11.67, "binding_of_that_frozen_cluster_to_the_slab_eV": 7.55, "distance_to_its_periodic_image_ang": 7.7, "atoms_from_its_middle_ang": ["Re 1.44 -0.09 -0.59", "Re -0.48 -1.29 -0.64", "Re -0.36 1.46 -0.16", "Re -0.60 -0.09 1.39"], "nearest_slab_atoms_ang": ["N -0.25 -2.52 -2.28", "N 2.52 -0.93 -2.24", "Al 1.04 1.74 -2.41", "Al -1.63 0.39 -2.33", "Al 0.82 -1.12 -3.15", "N 0.16 3.36 -2.29", "N -2.55 1.98 -2.33", "N -0.04 0.51 -3.37", "Al -1.94 -2.66 -3.15", "Al 3.64 0.33 -3.14"]}}, "states_in_HSE06+D3(BJ)": {"flat": {"moment_of_the_cell_muB": 2.0, "highest_filled_and_lowest_empty_level_on_the_mesh_from_the_vacuum_eV": [-4.54, -3.39]}, "heaped": {"moment_of_the_cell_muB": 0.0, "highest_filled_and_lowest_empty_level_on_the_mesh_from_the_vacuum_eV": [-3.89, -2.69]}, "clean slab": {"band_edges_from_the_vacuum_on_a_2x2_mesh_through_Gamma_eV": [-6.3, -2.43]}, "D3's_part_of_heaped_less_flat_which_can_jump_with_coordination_eV": 0.19}, "lone_adatom": {"binding_against_the_free_atom_eV": {"r²SCAN+rVV10": 2.72, "PBEsol": 3.41, "rev-vdW-DF2": 2.89, "HSE06+D3(BJ)": 2.59}, "in_r²SCAN+rVV10": {"each_atom's_nearest_in_the_slab_ang": ["N 2.00"], "heights_over_the_clean_slab's_highest_atom_but_H_ang": [1.56], "largest_move_of_a_slab_atom_but_H_ang": 0.32, "bader_charge_e": -0.24, "atoms'_Hirshfeld_moments_muB": [2.8], "moment_of_the_cell_muB": 3.0, "highest_filled_and_lowest_empty_level_on_the_mesh_from_the_vacuum_eV": [-4.33, -3.11]}}, "free_atom's_unpaired_electrons": {"r²SCAN+rVV10": 5.0, "PBEsol": 5.0, "rev-vdW-DF2": 5.0, "HSE06+D3(BJ)": 5.0}, "bulk_metal_cohesive_energy_eV": {"r²SCAN+rVV10": 7.96, "PBEsol": 8.79, "rev-vdW-DF2": 8.08}, "clean_slab_in_r²SCAN+rVV10": {"band_edges_from_the_vacuum_on_a_2x2_mesh_through_Gamma_eV": [-5.83, -2.68]}, "other_runs": "Those of the lone adatom, the clean slab and the other references are in this pair's record of two atoms, and each smaller cluster's in its own.", "notes_on_the_results": {"doubts": ["The program questioned the state or energy of the flat cluster in HSE06+D3(BJ) (dispersion_reference_change) and the heaped cluster in HSE06+D3(BJ) (dispersion_reference_change)."]}, "run_times": ["relaxations with a learned potential, and not DFT, 5 runs (100 atoms): 1 to 22 s each on one shared H100.", "search for a cluster's structures on the learned potential PET-MAD-S v1.6.0 (100 atoms): 344 s on 8 vCPUs (Intel Xeon).", "search for a cluster's structures on the learned potential PET-OMat-S v1.0.0 (100 atoms): 491 s on 8 vCPUs (AMD EPYC).", "r²SCAN+rVV10 points of a first look at a cluster, in the DFT code, 11 runs (100 atoms): 14 to 27 s each on one H100.", "r²SCAN+rVV10 points of a first look at a cluster (first steps chosen on PET-MAD-S v1.6.0, corrected to them), in the DFT code, 5 runs (100 atoms): 25 to 34 s each on one H100.", "r²SCAN+rVV10 points of a first look at a cluster (first steps chosen on PET-OMat-S v1.0.0, corrected to them), in the DFT code, 4 runs (100 atoms): 21 to 31 s each on one H100.", "r²SCAN+rVV10 points that relax a cluster (first steps chosen on PET-OMat-S v1.0.0, corrected to them), in the DFT code, 3 runs (100 atoms): 22 to 31 s each on one H100.", "r²SCAN+rVV10 points that relax a cluster (first steps chosen on PET-MAD-S v1.6.0, corrected to them), in the DFT code, 3 runs (100 atoms): 18 to 40 s each on one H100.", "r²SCAN+rVV10 points that relax a cluster, in the DFT code, 2 runs (100 atoms): 12 to 13 s each on one H100.", "r²SCAN+rVV10 points that relax a cluster, with the search for lower states, in the DFT code, 2 runs (100 atoms): 29 to 37 s each on one H100.", "r²SCAN+rVV10 points that relax a cluster, with the search for lower states (first steps chosen on PET-MAD-S v1.6.0, corrected to them), in the DFT code (100 atoms): 47 s on one H100.", "PBEsol points that relax a cluster, with the search for lower states, in the DFT code (100 atoms): 30 s on one H100.", "rev-vdW-DF2 points that relax a cluster, with the search for lower states, in the DFT code (100 atoms): 21 s on one H100.", "HSE06+D3(BJ) single point of a cluster on its slab, with the search for lower states, in the DFT code, 2 runs (100 atoms): 79 to 95 s each on one H100.", "r²SCAN+rVV10 single points of a cluster lifted off its slab, with the search for lower states, in the DFT code, 2 runs (4 atoms): 17 s each on one H100.", "PBEsol points that relax a cluster, with the search for lower states (first steps chosen on PET-MAD-S v1.6.0, corrected to them), in the DFT code (100 atoms): 39 s on one H100.", "rev-vdW-DF2 points that relax a cluster, with the search for lower states (first steps chosen on PET-MAD-S v1.6.0, corrected to them), in the DFT code (100 atoms): 36 s on one H100."]}